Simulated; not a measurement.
{"material": "Cm ScAl₃N₄(010) [wurtzite (11-20)] on R-3m Al₄C₃(0001)", "family": "junctions of semiconductors and insulators", "design": {"substrate": "Al4C3", "film": "ScAl3N4", "fit": 1}, "method": "One abrupt interface between two stoichiometric slabs in vacuum, at 0 K, with the film strained to the substrate. Indices are on the axes of each space group's standard setting. Each crystal was relaxed beforehand in r²SCAN+rVV10 in VASP. The learned potential PET-MAD ranked its faces and endings, and with D3 chose the arrangement, and but for magnetic metals and some other magnets set the film's thinning and inner displacements and each slab's far face, which DFT holds as they are. r²SCAN+rVV10 in our DFT code (PAW, 480 eV, dipole correction) relaxed up to 6 Å on each side of the interface, and the same atoms of each slab alone, for up to three pairs of endings. The values are those of the pair with the highest work of separation less the cost of its two cuts, which is the potential's less what the bare slabs gain in DFT. Band edges are those of the unstrained bulk crystals in HSE06, plus any spin–orbit shift from r²SCAN in VASP, lined up by the atoms' potentials in each slab's middle, and followed to the interface along any field there.", "check_against_measurements": {"summary": "The valence offsets were compared with published measurements on 103 pairs, whatever face was measured, and the conduction offsets on 40, many of them derived from measured gaps. They were 0.91 and 0.93 eV off (root mean square). Half of the valence offsets were within 0.38 eV, but 19 missed by over 1 eV, and the worst by 3.9 eV. Sorted afterwards, those with a face that is said to be made neutral by a partly filled plane, or with a warning of a field, did no better than predicting no change, and those with a gap of over 6 eV were about 1.2 eV off. The work and the dipole are unchecked. About a fifth of the library was added after this comparison: most of its magnets, ordered alloys and semimetals, every crystal of over 24 atoms, and those with Pr, Nd or a noble gas.", "properties": {"valence offset": {"bar": "missed, with a mean error in a change of 0.92 eV, against a bar of 0.35 and 1.76 for predicting no change", "least_change_taken_as_resolved": "0.95 eV"}, "conduction offset": {"bar": "missed, with a mean error in a change of 0.70 eV, against a bar of 0.35 and 1.42 for predicting no change", "least_change_taken_as_resolved": "0.95 eV"}}}, "known_limit": "Our DFT code often warns that a k-mesh, which is shifted off Γ, lacks the crystal's symmetry. For 107 bulk crystals with that warning, the HSE06 gaps were within 0.1 eV of VASP's. Its effect on the slabs is untested.", "warnings": ["ScAl₃N₄ is a small ordered cell, which stands for a crystal whose mixed atoms are usually disordered. Its gap and band edges may differ from a random one's by a few tenths of an eV.", "Nothing tests how far the two crystals would react in time, or whether this interface could be grown. Other faces, endings or oxygen contents can give very different values."], "substrate": {"formula": "Al4C3", "space_group": "R-3m", "lattice_lengths_A": [3.33, 3.33, 24.898], "face": "(0001)", "cells_in_the_ending": 1, "outer_planes_before_relaxing": "Al, C at 0.3 Å, Al at 2.2 Å", "on_the_relaxed_bare_face": "each element's outermost atom lies at a depth of 0.0 Å for Al and 0.2 Å for C", "hse06_gap_eV": 2.14, "r2scan_rvv10_gap_without_spin_orbit_coupling_eV": 1.67, "spin_orbit_coupling_included": false, "bare_ionisation_energy_eV": 4.65, "bare_electron_affinity_eV": 2.5}, "film": {"formula": "ScAl3N4", "space_group": "Cm", "lattice_lengths_A": [11.554, 3.202, 5.592], "face": "(010)", "cells_in_the_ending": 1, "outer_planes_before_relaxing": "ScAl₃N₄, ScAl₃N₄ at 1.6 Å", "on_the_relaxed_bare_face": "each element's outermost atom lies at a depth of 0.0 Å for Sc, 0.1 Å for N and 0.5 Å for Al", "note": "The lattice lengths are the unstrained crystal's, and the bare levels the strained film's.", "hse06_gap_eV": 5.04, "r2scan_rvv10_gap_without_spin_orbit_coupling_eV": 4.23, "spin_orbit_coupling_included": false, "bare_ionisation_energy_eV": 6.07, "bare_electron_affinity_eV": 1.03}, "fit": "1 cell of ScAl₃N₄(010) on 6 of Al₄C₃(0001), with [001] along [10-10], in 57.6 Å² and 222 atoms; the film is strained by +3.2% and −1.2% in the plane and −0.5% along its normal", "values": {"valence_offset_eV": -1.32, "conduction_offset_eV": 1.58, "work_of_separation_J_per_m2": 1.49, "shortest_distance_across_A": 1.9, "interface_dipole_eV": 0.11, "alignment": "straddling (type I), with the lower conduction edge in Al₄C₃ and the higher valence edge in Al₄C₃"}, "standard_errors": {}, "definitions": {"valence_offset_eV": "The film's valence edge less the substrate's.", "conduction_offset_eV": "The film's conduction edge less the substrate's.", "work_of_separation_J_per_m2": "The energy to part the interface into two relaxed slabs, with the film still strained.", "shortest_distance_across_A": "The shortest distance between an atom of the substrate and one of the film.", "interface_dipole_eV": "How far joining raises the film's levels against the substrate's, from where a common vacuum level puts them."}, "search": ["the learned potential PET-MAD, with D3's dispersion, relaxed 32 placings, and has a work of separation of 1.52 J/m² for this one", "Al₄C₃ ends, before relaxing and in one cell of its face, in Al, C at 0.3 Å, Al at 2.2 Å", "ScAl₃N₄ ends, before relaxing and in one cell of its face, in ScAl₃N₄, ScAl₃N₄ at 1.6 Å", "ScAl₃N₄'s indices are on its ordered cell's axes, and its (010) is the (11-20) face of its parent wurtzite"], "other_endings": [], "bonding": "shortest distance across 1.90 Å (N–Al, the film's atom first); contacts within 1.17 times their covalent radii and 0.7 Å of both atoms' shortest: N–Al 6.9 per nm² at 1.90–2.01 Å, Al–C 1.7 per nm² at 2.23 Å, Al–Al 3.5 per nm² at 2.56–2.57 Å, Sc–Al 1.7 per nm² at 2.63 Å, Sc–C 3.5 per nm² at 2.71–2.81 Å", "structure": {"cell_A": [[0.0, 5.768, 0.0], [-9.991, 0.0, 0.0], [0.0, 0.0, 56.0]], "symbols": "Al C Al C Al C Al Al C Al C Al C Al Al C Al C Al C Al Al C Al C Al C Al Al C Al C Al C Al Al C Al C Al C Al Al C Al C Al C Al Al C Al C Al C Al Al C Al C Al C Al Al C Al C Al C Al Al C Al C Al C Al Al C Al C Al C Al Al C Al C Al C Al Al C Al C Al C Al Al C Al C Al C Al Al C Al C Al C Al Al C Al C Al C Al Al C Al C Al C Al Sc Al Al Al N N N N Sc Al Al Al N N N N Sc Al Al Al N N N N Sc Al Al Al N N N N Sc Al Al Al N N N N Sc Al Al Al N N N N Sc Al Al Al N N N N Sc Al Al Al N N N N Sc Al Al Al N N N N Sc Al Al Al N N N N Sc Al Al Al N N N N Sc Al Al Al N N N N", "substrate_atoms": 126, "positions_from_the_learned_potential_A": [[-6.66, 1.92, 6.7], [-6.66, 5.76, 6.93], [-6.66, 5.76, 8.88], [-6.66, 1.92, 9.88], [-4.99, 0.96, 10.86], [-5.0, 0.96, 12.77], [-6.66, 1.92, 13.11], [-5.0, 0.96, 14.93], [-6.66, 1.92, 15.27], [-6.66, 1.92, 17.18], [-5.0, 0.96, 18.17], [-5.0, 2.88, 19.16], [-5.0, 2.88, 21.07], [-5.0, 0.96, 21.41], [-3.33, 0.0, 23.23], [-5.0, 0.96, 23.57], [-5.04, 1.08, 25.44], [-6.73, 0.01, 26.39], [-6.92, 1.75, 27.47], [-6.55, 1.89, 29.34], [-8.14, 2.84, 29.94], [-8.33, 4.8, 6.7], [-8.33, 2.88, 6.93], [-8.32, 2.88, 8.88], [-8.33, 4.8, 9.88], [-6.66, 3.84, 10.86], [-6.66, 3.85, 12.77], [-8.33, 4.81, 13.11], [-6.66, 3.85, 14.93], [-8.33, 4.81, 15.27], [-8.33, 4.81, 17.18], [-6.66, 3.85, 18.17], [-6.66, 5.77, 19.16], [-6.66, 5.77, 21.07], [-6.66, 3.85, 21.41], [-5.0, 2.88, 23.23], [-6.66, 3.85, 23.57], [-6.72, 3.82, 25.49], [-8.38, 2.87, 26.56], [-8.29, 4.81, 27.65], [-8.19, 4.88, 29.59], [-0.01, 5.68, 30.01], [-3.33, 1.92, 6.7], [-3.33, 5.76, 6.93], [-3.33, 5.76, 8.88], [-3.33, 1.92, 9.88], [-1.66, 0.96, 10.86], [-1.67, 0.96, 12.77], [-3.33, 1.92, 13.11], [-1.67, 0.96, 14.93], [-3.33, 1.92, 15.27], [-3.33, 1.92, 17.18], [-1.67, 0.96, 18.17], [-1.67, 2.88, 19.16], [-1.67, 2.88, 21.07], [-1.67, 0.96, 21.41], [-0.0, 0.0, 23.23], [-1.67, 0.96, 23.57], [-1.56, 0.93, 25.46], [-3.29, 0.02, 26.35], [-3.16, 1.88, 27.26], [-3.43, 1.89, 29.11], [-5.01, 2.85, 28.67], [-5.0, 4.8, 6.7], [-5.0, 2.88, 6.93], [-4.99, 2.88, 8.88], [-5.0, 4.8, 9.88], [-3.33, 3.84, 10.86], [-3.33, 3.85, 12.77], [-5.0, 4.81, 13.11], [-3.33, 3.85, 14.93], [-5.0, 4.81, 15.27], [-5.0, 4.81, 17.18], [-3.33, 3.85, 18.17], [-3.33, 5.77, 19.16], [-3.33, 5.77, 21.07], [-3.33, 3.85, 21.41], [-1.67, 2.88, 23.23], [-3.33, 3.85, 23.57], [-3.28, 3.9, 25.46], [-5.0, 2.91, 26.45], [-5.02, 4.96, 27.22], [-4.94, 4.7, 29.06], [-6.34, 5.74, 29.86], [-0.0, 1.92, 6.7], [-0.0, 5.76, 6.93], [-9.99, 5.76, 8.88], [-0.0, 1.92, 9.88], [-8.32, 0.96, 10.86], [-8.33, 0.96, 12.77], [-0.0, 1.92, 13.11], [-8.33, 0.96, 14.93], [-9.99, 1.92, 15.27], [-9.99, 1.92, 17.18], [-8.33, 0.96, 18.17], [-8.33, 2.88, 19.16], [-8.33, 2.88, 21.07], [-8.33, 0.96, 21.41], [-6.66, 0.0, 23.23], [-8.33, 0.96, 23.57], [-8.41, 0.92, 25.49], [-9.98, 0.0, 26.58], [-0.05, 1.96, 27.71], [-0.08, 2.0, 29.76], [-2.01, 2.87, 29.91], [-1.67, 4.8, 6.7], [-1.67, 2.88, 6.93], [-1.66, 2.88, 8.88], [-1.67, 4.8, 9.88], [-9.99, 3.84, 10.86], [-0.0, 3.85, 12.77], [-1.67, 4.81, 13.11], [-0.0, 3.85, 14.93], [-1.67, 4.81, 15.27], [-1.67, 4.81, 17.18], [-0.0, 3.85, 18.17], [-0.0, 5.77, 19.16], [-0.0, 5.77, 21.07], [-0.0, 3.85, 21.41], [-8.33, 2.88, 23.23], [-9.99, 3.85, 23.57], [-9.96, 3.8, 25.52], [-1.6, 2.9, 26.46], [-1.62, 4.79, 27.51], [-1.76, 4.84, 29.43], [-3.42, 0.02, 29.29], [-0.08, 0.11, 49.3], [-2.31, 1.9, 48.72], [-4.84, 0.4, 48.85], [-7.42, 1.8, 48.82], [-0.54, 2.04, 48.99], [-3.04, 0.24, 48.95], [-5.67, 1.94, 49.22], [-8.13, 0.16, 48.95], [-5.08, 3.08, 47.65], [-7.47, 4.98, 47.51], [-9.93, 3.04, 47.54], [-2.47, 4.92, 47.51], [-5.55, 5.11, 47.51], [-7.96, 3.06, 47.5], [-0.6, 4.8, 47.63], [-2.98, 3.07, 47.46], [-0.04, 0.16, 45.98], [-2.41, 2.12, 45.87], [-4.94, 0.22, 45.91], [-7.47, 2.05, 45.88], [-0.5, 2.21, 45.91], [-2.96, 0.2, 45.91], [-5.58, 1.97, 45.98], [-7.95, 0.17, 45.89], [-5.02, 3.07, 44.34], [-7.39, 5.02, 44.34], [-9.93, 3.11, 44.34], [-2.48, 4.96, 44.34], [-5.48, 5.1, 44.34], [-7.96, 3.1, 44.34], [-0.6, 4.85, 44.34], [-2.93, 3.06, 44.34], [-0.02, 0.18, 42.74], [-2.39, 2.14, 42.74], [-4.93, 0.22, 42.74], [-7.47, 2.07, 42.74], [-0.48, 2.22, 42.74], [-2.96, 0.22, 42.74], [-5.6, 1.96, 42.74], [-7.93, 0.18, 42.74], [-5.02, 3.07, 41.15], [-7.39, 5.02, 41.15], [-9.93, 3.11, 41.15], [-2.48, 4.96, 41.15], [-5.48, 5.1, 41.15], [-7.96, 3.1, 41.15], [-0.6, 4.85, 41.15], [-2.93, 3.06, 41.15], [-0.02, 0.18, 39.56], [-2.39, 2.14, 39.56], [-4.93, 0.22, 39.56], [-7.47, 2.07, 39.56], [-0.48, 2.22, 39.56], [-2.96, 0.22, 39.56], [-5.6, 1.96, 39.56], [-7.93, 0.18, 39.56], [-5.02, 3.07, 37.97], [-7.39, 5.02, 37.97], [-9.93, 3.11, 37.97], [-2.48, 4.96, 37.97], [-5.48, 5.1, 37.97], [-7.96, 3.1, 37.97], [-0.6, 4.85, 37.97], [-2.93, 3.06, 37.97], [-0.03, 0.19, 36.4], [-2.42, 2.14, 36.38], [-4.92, 0.23, 36.37], [-7.45, 2.07, 36.4], [-0.5, 2.22, 36.39], [-2.97, 0.22, 36.37], [-5.58, 1.98, 36.34], [-7.93, 0.19, 36.41], [-5.05, 3.07, 34.7], [-7.37, 5.02, 34.85], [-9.92, 3.11, 34.83], [-2.51, 4.94, 34.79], [-5.46, 5.13, 34.76], [-7.93, 3.1, 34.82], [-0.64, 4.83, 34.82], [-2.99, 3.06, 34.8], [-0.02, 0.24, 33.31], [-2.46, 2.13, 33.22], [-4.99, 0.2, 33.09], [-7.4, 2.03, 33.23], [-0.58, 2.21, 33.3], [-2.97, 0.2, 33.1], [-5.52, 2.01, 32.99], [-7.97, 0.21, 33.33], [-4.98, 3.14, 31.29], [-7.67, 4.81, 31.86], [-9.95, 3.01, 31.77], [-2.19, 4.88, 31.71], [-5.82, 5.05, 31.67], [-8.1, 3.01, 31.84], [-0.33, 4.86, 31.71], [-2.82, 3.15, 31.68]], "relaxed_positions_A": [[-6.66, 1.92, 6.7], [-6.66, 5.76, 6.93], [-6.66, 5.76, 8.88], [-6.66, 1.92, 9.88], [-4.99, 0.96, 10.86], [-5.0, 0.96, 12.77], [-6.66, 1.92, 13.11], [-5.0, 0.96, 14.93], [-6.66, 1.92, 15.27], [-6.66, 1.92, 17.18], [-5.0, 0.96, 18.17], [-5.0, 2.88, 19.16], [-5.0, 2.88, 21.07], [-5.0, 0.96, 21.41], [-3.33, 0.0, 23.23], [-5.0, 0.96, 23.57], [-5.03, 1.08, 25.44], [-6.72, 0.0, 26.4], [-6.94, 1.74, 27.49], [-6.55, 1.88, 29.36], [-8.14, 2.84, 29.96], [-8.33, 4.8, 6.7], [-8.33, 2.88, 6.93], [-8.32, 2.88, 8.88], [-8.33, 4.8, 9.88], [-6.66, 3.84, 10.86], [-6.66, 3.85, 12.77], [-8.33, 4.81, 13.11], [-6.66, 3.85, 14.93], [-8.33, 4.81, 15.27], [-8.33, 4.81, 17.18], [-6.66, 3.85, 18.17], [-6.66, 5.77, 19.16], [-6.66, 5.77, 21.07], [-6.66, 3.85, 21.41], [-5.0, 2.88, 23.23], [-6.66, 3.85, 23.57], [-6.72, 3.82, 25.5], [-8.38, 2.87, 26.56], [-8.29, 4.81, 27.67], [-8.19, 4.87, 29.61], [-0.02, 5.67, 30.03], [-3.33, 1.92, 6.7], [-3.33, 5.76, 6.93], [-3.33, 5.76, 8.88], [-3.33, 1.92, 9.88], [-1.66, 0.96, 10.86], [-1.67, 0.96, 12.77], [-3.33, 1.92, 13.11], [-1.67, 0.96, 14.93], [-3.33, 1.92, 15.27], [-3.33, 1.92, 17.18], [-1.67, 0.96, 18.17], [-1.67, 2.88, 19.16], [-1.67, 2.88, 21.07], [-1.67, 0.96, 21.41], [0.0, 0.0, 23.23], [-1.67, 0.96, 23.57], [-1.57, 0.92, 25.47], [-3.29, 0.02, 26.35], [-3.16, 1.87, 27.27], [-3.43, 1.87, 29.13], [-5.01, 2.83, 28.7], [-5.0, 4.8, 6.7], [-5.0, 2.88, 6.93], [-4.99, 2.88, 8.88], [-5.0, 4.8, 9.88], [-3.33, 3.84, 10.86], [-3.33, 3.85, 12.77], [-5.0, 4.81, 13.11], [-3.33, 3.85, 14.93], [-5.0, 4.81, 15.27], [-5.0, 4.81, 17.18], [-3.33, 3.85, 18.17], [-3.33, 5.77, 19.16], [-3.33, 5.77, 21.07], [-3.33, 3.85, 21.41], [-1.67, 2.88, 23.23], [-3.33, 3.85, 23.57], [-3.28, 3.9, 25.46], [-4.99, 2.91, 26.44], [-5.02, 4.94, 27.23], [-4.94, 4.68, 29.07], [-6.34, 5.73, 29.87], [-0.0, 1.92, 6.7], [-0.0, 5.76, 6.93], [-9.99, 5.76, 8.88], [0.0, 1.92, 9.88], [-8.32, 0.96, 10.86], [-8.33, 0.96, 12.77], [0.0, 1.92, 13.11], [-8.33, 0.96, 14.93], [-9.99, 1.92, 15.27], [-9.99, 1.92, 17.18], [-8.33, 0.96, 18.17], [-8.33, 2.88, 19.16], [-8.33, 2.88, 21.07], [-8.33, 0.96, 21.41], [-6.66, 0.0, 23.23], [-8.33, 0.96, 23.57], [-8.41, 0.9, 25.49], [-9.99, -0.0, 26.58], [-0.06, 1.96, 27.76], [-0.09, 1.99, 29.8], [-2.01, 2.86, 29.93], [-1.67, 4.8, 6.7], [-1.67, 2.88, 6.93], [-1.66, 2.88, 8.88], [-1.67, 4.8, 9.88], [-9.99, 3.84, 10.86], [0.0, 3.85, 12.77], [-1.67, 4.81, 13.11], [0.0, 3.85, 14.93], [-1.67, 4.81, 15.27], [-1.67, 4.81, 17.18], [0.0, 3.85, 18.17], [0.0, 5.77, 19.16], [0.0, 5.77, 21.07], [0.0, 3.85, 21.41], [-8.33, 2.88, 23.23], [-9.99, 3.85, 23.57], [-9.96, 3.78, 25.52], [-1.6, 2.89, 26.47], [-1.61, 4.78, 27.52], [-1.76, 4.82, 29.43], [-3.41, -0.0, 29.3], [-0.08, 0.12, 49.33], [-2.31, 1.91, 48.74], [-4.84, 0.41, 48.87], [-7.42, 1.81, 48.84], [-0.54, 2.06, 49.02], [-3.03, 0.26, 48.97], [-5.67, 1.95, 49.24], [-8.13, 0.17, 48.97], [-5.07, 3.09, 47.67], [-7.46, 4.99, 47.53], [-9.93, 3.05, 47.56], [-2.46, 4.93, 47.53], [-5.55, 5.12, 47.53], [-7.96, 3.07, 47.52], [-0.6, 4.81, 47.65], [-2.98, 3.08, 47.48], [-0.03, 0.17, 46.01], [-2.4, 2.13, 45.89], [-4.94, 0.23, 45.93], [-7.46, 2.06, 45.91], [-0.49, 2.22, 45.93], [-2.96, 0.21, 45.93], [-5.58, 1.99, 46.0], [-7.94, 0.18, 45.91], [-5.02, 3.08, 44.36], [-7.39, 5.03, 44.36], [-9.93, 3.12, 44.36], [-2.47, 4.97, 44.36], [-5.47, 5.11, 44.36], [-7.96, 3.11, 44.36], [-0.6, 4.86, 44.36], [-2.93, 3.08, 44.36], [-0.02, 0.19, 42.77], [-2.39, 2.15, 42.77], [-4.93, 0.23, 42.77], [-7.47, 2.08, 42.77], [-0.48, 2.23, 42.77], [-2.96, 0.23, 42.77], [-5.6, 1.98, 42.77], [-7.92, 0.19, 42.77], [-5.02, 3.08, 41.17], [-7.39, 5.03, 41.17], [-9.93, 3.12, 41.17], [-2.47, 4.97, 41.17], [-5.47, 5.11, 41.17], [-7.96, 3.11, 41.17], [-0.6, 4.86, 41.17], [-2.93, 3.08, 41.17], [-0.02, 0.19, 39.58], [-2.39, 2.15, 39.58], [-4.93, 0.23, 39.58], [-7.47, 2.08, 39.58], [-0.48, 2.23, 39.58], [-2.96, 0.23, 39.58], [-5.6, 1.98, 39.58], [-7.92, 0.19, 39.58], [-5.02, 3.08, 37.99], [-7.39, 5.03, 37.99], [-9.93, 3.12, 37.99], [-2.47, 4.97, 37.99], [-5.47, 5.11, 37.99], [-7.96, 3.11, 37.99], [-0.6, 4.86, 37.99], [-2.93, 3.08, 37.99], [-0.04, 0.2, 36.41], [-2.41, 2.15, 36.4], [-4.91, 0.23, 36.39], [-7.45, 2.08, 36.42], [-0.5, 2.23, 36.41], [-2.96, 0.23, 36.39], [-5.57, 1.98, 36.37], [-7.94, 0.2, 36.43], [-5.06, 3.08, 34.72], [-7.37, 5.03, 34.87], [-9.91, 3.11, 34.84], [-2.51, 4.95, 34.8], [-5.47, 5.14, 34.79], [-7.92, 3.1, 34.84], [-0.63, 4.84, 34.83], [-2.99, 3.07, 34.82], [-0.03, 0.24, 33.31], [-2.46, 2.14, 33.23], [-4.98, 0.21, 33.11], [-7.4, 2.03, 33.24], [-0.58, 2.22, 33.32], [-2.96, 0.21, 33.12], [-5.52, 2.01, 33.01], [-7.98, 0.21, 33.34], [-4.98, 3.15, 31.31], [-7.66, 4.81, 31.88], [-9.94, 3.01, 31.78], [-2.2, 4.88, 31.72], [-5.81, 5.06, 31.69], [-8.09, 3.02, 31.86], [-0.34, 4.85, 31.72], [-2.85, 3.16, 31.7]], "largest_force_eV_per_A": 0.017}, "run_times": ["structure search with the learned potential PET-MAD and D3 (222 atoms): 527 s on 16 vCPUs (AMD EPYC).", "r²SCAN+rVV10 potentials and edges of a bulk crystal in our DFT code, 2 runs (7 to 8 atoms): 4 to 5 s each on 16 vCPUs (AMD EPYC).", "HSE06 band edges of a bulk crystal in our DFT code, 2 runs (7 to 8 atoms): 8 to 17 s each on 16 vCPUs (AMD EPYC).", "r²SCAN+rVV10 relaxation of a slab in our DFT code, 3 runs (96 to 222 atoms): 59 to 400 s each on 16 vCPUs (AMD EPYC).", "r²SCAN+rVV10 single point of a slab in our DFT code, 3 runs (96 to 222 atoms): 20 to 100 s each on 16 vCPUs (AMD EPYC)."]}